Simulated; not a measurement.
{"series": "Thermal ALD on Rh(111) from Rh(acac)(cod)", "what_changes": "the co-reactant", "about": "These values are gathered from the members' own records, and the series may have further members that aren't given here. A pair of members is compared in the methods that have both. The methods disagree on it if two put it in opposite orders, each by more than any stated margin, and it's otherwise too close to tell if one is within that margin. Signs are counted likewise. A percentage is null where the mean size is within the margin. Agreement between methods doesn't show that they're right.", "quantities": [{"quantity": "the lowest temperature at which the film grows, limited or not, in K", "methods_and_checks": ["Our own mean-field simulations of thermal ALD on one face of the film, every 25 °C from 50 to 650 °C, with rate constants from plane-wave DFT: rev-vdW-DF2's structures and vibrations, and each functional's single points. Doses are 10 Pa of the precursor for 2 s and 100 Pa of each co-reactant for 10 s. optB88-vdW is close kin to rev-vdW-DF2, and RPBE has no dispersion, which can give a molecule a false barrier to landing. The model has only the film's own surface and buries free carbon only where a quantity says so, so it can miss the decomposition that ends a real window. It assumes that by-products never return, so that an uphill cycle can run, that a dose of Si or B limits itself, and that just one layer of a compound film can react in a cycle, and mixes freely. It also assumes that H and a co-reactant's own species don't crowd the precursor's, though in DFT's layers they do. Many windows rest on that, so a note gives rev-vdW-DF2's value with shared crowding where it differs. Each cycle has its own list of steps, whose choice can change a carbon-bearing precursor's growth hundreds of times, and decide whether there is any. A full layer can jam, since a step's products need their whole size in it, which can give a false lack of growth. Growth can be very sensitive to those sizes: making one residue 7% smaller cut one cycle's a hundredfold, and giving fragments that differ only in H their own sizes, in place of one, moved some onsets by over 200 K, in several functionals alike. Growth counts as the film's where it's near its composition, the precursor doesn't go on depositing with its residues, and no one foreign solid stays favoured, with over one atom a nm² of its foreign elements on the face, through all the doses (in unlimited growth, the precursor's) of the last cycle, or of most of the last ones where they swing. One usually is after some dose, so a real film may be impure. Growth doesn't count as self-limited where a longer dose of the precursor, or of a co-reactant with Al or Zn, was found to raise the deposit steeply, to several layers. All four functionals put every checked deposition from a halide, a carbonyl or RuO4 too far uphill, by about half of its enthalpy's mean size, so a lack of growth, or etching, may be false even where they agree. This model missed our pass mark against published processes (70% of each outcome right, and temperatures within 50 K, better than guessing their median and 75% in order). So did an earlier version, whose cases guided its changes. It ran at its own doses, on flat faces, and is fitted to no case, but wasn't built blind to any. Growth counted, self-limited or not, at any temperature that the paper tried, unless one foreign solid stayed favoured. The figures are rev-vdW-DF2's. Its new cases are too few for a pass. Of 6 processes that grew the metal, it grew it in 3, but all of those are just old cases with one more dose. In 6 that grew an oxide or a nitride, it grew no metal, but nothing else either. For 7 precursors, its temperatures of decomposition were a mean 219 K from the published ones (42% of the absolute temperature; +162 K with its sign), or 120 K (23%; +40 K) if their carbon can become graphite, against 85 K for guessing their median. Many of the published ones are only upper bounds, and one is disputed. On the old cases, which are no test of the changes, it grew the metal in 19 of the 24 that did (RPBE in 4, and rev-vdW-DF2 in 2 if every adsorbate crowds every other), and wrongly in 3 of the 11 that didn't. It was off by 78 K (16%; +58 K) in 18 lowest reported temperatures of growth, against 47 K for guessing, and by 267 K (50%; +255 K) in 8 of decomposition, or 126 K (24%; +37 K) with graphite, against 86 K. Temperatures outside 50 to 650 °C count as those ends, and without graphite 9 of the 15 precursors didn't decompose below 650 °C. Most of the processes that grew the metal burn the ligands of Ru, Rh or Ir, and none confirms the model's growth from a chloride, or of a silicide or an aluminide. The model also missed our pass mark on published processes for Co, Cu, Ni, Pt, W and four nitrides, with no silicide or aluminide among them. They were listed beforehand, but the model was then changed after runs on closely related cycles, and a few weren't calculated. In rev-vdW-DF2 it grew the metal in 13 of 15 that did (7 if every adsorbate crowds every other, and 4 in RPBE), though two of those were only a Cu precursor's own decomposition. The count stayed at 13 until more of nitrogen's steps were added, which made it 14, but that came after these results had been seen, so the gain is no test. It grew the metal in just 2 of 12 more that had been set aside as poorer tests. It grew a conducting nitride in 2 of 10 that did, and only from 450 °C. Of 28 that gave an oxide, another nitride or nothing, it wrongly grew the conductor in 11 (4 with that crowding), and nothing in 14. With O₂ or O₃ as the only co-reactant, all 12 processes of Co, Cu, Ni and W really gave oxides, but it gave the metal in 7. It was off by a mean 122 K (23% of the absolute temperature; +89 K with its sign) in 11 lowest reported temperatures of growth, most of all on the nitrides, against 79 K for guessing their median. In 11 temperatures of decomposition, many only bounds and none on Cu or Ni, it was off by 264 K (51%; +264 K), or 135 K (26%; +84 K) with graphite, against 66 K. Those figures count as 650 °C the 2 that didn't grow below that, and the 7 that didn't decompose (1 with graphite)."], "members": [{"member": "(CH3)2NNH2", "note": "None up to 923 K in rev-vdW-DF2, r²SCAN+rVV10, optB88-vdW and RPBE. With shared crowding, 773 K. The cycles already deposit from 748 K in rev-vdW-DF2 (solid C), 798 K in r²SCAN+rVV10 (solid C) and 673 K in optB88-vdW (solid C), and only the favouring of that solid keeps this from counting. How much of it would form wasn't calculated. The precursor's carbon has no sink in the model's main runs, so any that stays shuts the face, and limits the growth by assumption. A lack of deposition by the precursor alone, or a window's upper end, is therefore no sign that it's stable. In the other limit, if its carbon can also become graphite with no barrier, which may be too easy, the precursor alone first goes on depositing at 375 °C in rev-vdW-DF2. Only bare C atoms and chains become graphite, so any other fragments can jam the face, and delay that by over 100 K."}, {"member": "(CH3)3CNH2", "note": "None up to 923 K in rev-vdW-DF2, r²SCAN+rVV10, optB88-vdW and RPBE. The precursor's carbon has no sink in the model's main runs, so any that stays shuts the face, and limits the growth by assumption. A lack of deposition by the precursor alone, or a window's upper end, is therefore no sign that it's stable. In the other limit, if its carbon can also become graphite with no barrier, which may be too easy, the precursor alone first goes on depositing at 375 °C in rev-vdW-DF2. Only bare C atoms and chains become graphite, so any other fragments can jam the face, and delay that by over 100 K."}, {"member": "Al(CH3)3", "note": "None up to 923 K in rev-vdW-DF2, r²SCAN+rVV10, optB88-vdW and RPBE. The precursor's carbon has no sink in the model's main runs, so any that stays shuts the face, and limits the growth by assumption. A lack of deposition by the precursor alone, or a window's upper end, is therefore no sign that it's stable. In the other limit, if its carbon can also become graphite with no barrier, which may be too easy, the precursor alone first goes on depositing at 375 °C in rev-vdW-DF2. Only bare C atoms and chains become graphite, so any other fragments can jam the face, and delay that by over 100 K."}, {"member": "AlH3(N(CH3)3)", "note": "None up to 923 K in rev-vdW-DF2, r²SCAN+rVV10, optB88-vdW and RPBE. The precursor's carbon has no sink in the model's main runs, so any that stays shuts the face, and limits the growth by assumption. A lack of deposition by the precursor alone, or a window's upper end, is therefore no sign that it's stable. In the other limit, if its carbon can also become graphite with no barrier, which may be too easy, the precursor alone first goes on depositing at 375 °C in rev-vdW-DF2. Only bare C atoms and chains become graphite, so any other fragments can jam the face, and delay that by over 100 K."}, {"member": "B2H6", "note": "None up to 923 K in rev-vdW-DF2, r²SCAN+rVV10, optB88-vdW and RPBE. The precursor's carbon has no sink in the model's main runs, so any that stays shuts the face, and limits the growth by assumption. A lack of deposition by the precursor alone, or a window's upper end, is therefore no sign that it's stable. In the other limit, if its carbon can also become graphite with no barrier, which may be too easy, the precursor alone first goes on depositing at 375 °C in rev-vdW-DF2. Only bare C atoms and chains become graphite, so any other fragments can jam the face, and delay that by over 100 K. Near or below the simulated amounts of B*, DFT's layers rebuild the face or react, so their saturation is unsure, and a real face may go on reacting."}, {"member": "CH3CH(CH3)OH", "note": "None up to 923 K in rev-vdW-DF2, r²SCAN+rVV10, optB88-vdW and RPBE. The precursor's carbon has no sink in the model's main runs, so any that stays shuts the face, and limits the growth by assumption. A lack of deposition by the precursor alone, or a window's upper end, is therefore no sign that it's stable. In the other limit, if its carbon can also become graphite with no barrier, which may be too easy, the precursor alone first goes on depositing at 375 °C in rev-vdW-DF2. Only bare C atoms and chains become graphite, so any other fragments can jam the face, and delay that by over 100 K."}, {"member": "CH3CH2I and then H2", "note": "None up to 923 K in RPBE. With shared crowding, 673 K. The cycles already deposit from 573 K in rev-vdW-DF2 (solid C) and 523 K in optB88-vdW (solid C), and only the favouring of that solid keeps this from counting. How much of it would form wasn't calculated. At 400 °C rev-vdW-DF2 favours solid C after Rh(acac)(cod), by 0.93 eV an atom; and C after CH3CH2I, by 0.95 eV an atom. The model keeps such atoms on top, for another dose to remove, so a real film may be less pure, or that solid. The precursor's carbon has no sink in the model's main runs, so any that stays shuts the face, and limits the growth by assumption. A lack of deposition by the precursor alone, or a window's upper end, is therefore no sign that it's stable. In the other limit, if its carbon can also become graphite with no barrier, which may be too easy, the precursor alone first goes on depositing at 375 °C in rev-vdW-DF2. Only bare C atoms and chains become graphite, so any other fragments can jam the face, and delay that by over 100 K. At 225 to 250 °C in optB88-vdW the cycles don't settle, but swing, and their mean is given. Such swings need the model's uniform layer, and may not be real.", "rev-vdW-DF2": 648.0, "r²SCAN+rVV10": 573.0, "optB88-vdW": 673.0}, {"member": "CH3CH2OH", "note": "None up to 923 K in rev-vdW-DF2, r²SCAN+rVV10, optB88-vdW and RPBE. The precursor's carbon has no sink in the model's main runs, so any that stays shuts the face, and limits the growth by assumption. A lack of deposition by the precursor alone, or a window's upper end, is therefore no sign that it's stable. In the other limit, if its carbon can also become graphite with no barrier, which may be too easy, the precursor alone first goes on depositing at 375 °C in rev-vdW-DF2. Only bare C atoms and chains become graphite, so any other fragments can jam the face, and delay that by over 100 K."}, {"member": "CH3OH", "note": "None up to 923 K in rev-vdW-DF2, r²SCAN+rVV10, optB88-vdW and RPBE. The cycles already deposit from 923 K in optB88-vdW (solid C), and only the favouring of that solid keeps this from counting. How much of it would form wasn't calculated. The precursor's carbon has no sink in the model's main runs, so any that stays shuts the face, and limits the growth by assumption. A lack of deposition by the precursor alone, or a window's upper end, is therefore no sign that it's stable. In the other limit, if its carbon can also become graphite with no barrier, which may be too easy, the precursor alone first goes on depositing at 375 °C in rev-vdW-DF2. Only bare C atoms and chains become graphite, so any other fragments can jam the face, and delay that by over 100 K."}, {"member": "H2", "note": "None up to 923 K in RPBE. With shared crowding, 673 K. The cycles already deposit from 573 K in rev-vdW-DF2 (solid C) and 523 K in optB88-vdW (solid C), and only the favouring of that solid keeps this from counting. How much of it would form wasn't calculated. At 400 °C rev-vdW-DF2 favours solid C after Rh(acac)(cod), by 0.93 eV an atom. The model keeps such atoms on top, for another dose to remove, so a real film may be less pure, or that solid. The precursor's carbon has no sink in the model's main runs, so any that stays shuts the face, and limits the growth by assumption. A lack of deposition by the precursor alone, or a window's upper end, is therefore no sign that it's stable. In the other limit, if its carbon can also become graphite with no barrier, which may be too easy, the precursor alone first goes on depositing at 375 °C in rev-vdW-DF2. Only bare C atoms and chains become graphite, so any other fragments can jam the face, and delay that by over 100 K. At 225 to 250 °C in optB88-vdW the cycles don't settle, but swing, and their mean is given. Such swings need the model's uniform layer, and may not be real.", "rev-vdW-DF2": 648.0, "r²SCAN+rVV10": 573.0, "optB88-vdW": 673.0}, {"member": "H2O", "note": "None up to 923 K in RPBE. With shared crowding, 823 K. The cycles already deposit from 598 K in rev-vdW-DF2 (solid C) and 648 K in optB88-vdW (solid C), and only the favouring of that solid keeps this from counting. How much of it would form wasn't calculated. At 375 °C rev-vdW-DF2 favours solid C after Rh(acac)(cod), by 0.82 eV an atom. The model keeps such atoms on top, for another dose to remove, so a real film may be less pure, or that solid. The precursor's carbon has no sink in the model's main runs, so any that stays shuts the face, and limits the growth by assumption. A lack of deposition by the precursor alone, or a window's upper end, is therefore no sign that it's stable. In the other limit, if its carbon can also become graphite with no barrier, which may be too easy, the precursor alone first goes on depositing at 375 °C in rev-vdW-DF2. Only bare C atoms and chains become graphite, so any other fragments can jam the face, and delay that by over 100 K. At 350 to 400 °C in optB88-vdW the cycles don't settle, but swing, and their mean is given. Such swings need the model's uniform layer, and may not be real.", "rev-vdW-DF2": 623.0, "r²SCAN+rVV10": 648.0, "optB88-vdW": 673.0}, {"member": "H2O2", "note": "None up to 923 K in RPBE. With shared crowding, 723 K. The cycles already deposit from 448 K in rev-vdW-DF2 (solid C) and 523 K in r²SCAN+rVV10 (solid C), and only the favouring of that solid keeps this from counting. How much of it would form wasn't calculated. At 325 °C rev-vdW-DF2 favours solid C after Rh(acac)(cod), by 0.85 eV an atom; and RhO2 after H2O2, by 0.10 eV an atom. The model keeps such atoms on top, for another dose to remove, so a real film may be less pure, or that solid. The precursor's carbon has no sink in the model's main runs, so any that stays shuts the face, and limits the growth by assumption. A lack of deposition by the precursor alone, or a window's upper end, is therefore no sign that it's stable. In the other limit, if its carbon can also become graphite with no barrier, which may be too easy, the precursor alone first goes on depositing at 375 °C in rev-vdW-DF2. Only bare C atoms and chains become graphite, so any other fragments can jam the face, and delay that by over 100 K. At 200 °C in rev-vdW-DF2; 225 to 250 °C in r²SCAN+rVV10 the cycles don't settle, but swing, and their mean is given. Such swings need the model's uniform layer, and may not be real.", "rev-vdW-DF2": 498.0, "r²SCAN+rVV10": 548.0, "optB88-vdW": 473.0}, {"member": "HCHO", "note": "None up to 923 K in rev-vdW-DF2, r²SCAN+rVV10, optB88-vdW and RPBE. The precursor's carbon has no sink in the model's main runs, so any that stays shuts the face, and limits the growth by assumption. A lack of deposition by the precursor alone, or a window's upper end, is therefore no sign that it's stable. In the other limit, if its carbon can also become graphite with no barrier, which may be too easy, the precursor alone first goes on depositing at 375 °C in rev-vdW-DF2. Only bare C atoms and chains become graphite, so any other fragments can jam the face, and delay that by over 100 K."}, {"member": "HCOOH", "note": "None up to 923 K in RPBE. The cycles already deposit from 698 K in rev-vdW-DF2 (solid C), 748 K in r²SCAN+rVV10 (solid C) and 673 K in optB88-vdW (solid C), and only the favouring of that solid keeps this from counting. How much of it would form wasn't calculated. The precursor's carbon has no sink in the model's main runs, so any that stays shuts the face, and limits the growth by assumption. A lack of deposition by the precursor alone, or a window's upper end, is therefore no sign that it's stable. In the other limit, if its carbon can also become graphite with no barrier, which may be too easy, the precursor alone first goes on depositing at 375 °C in rev-vdW-DF2. Only bare C atoms and chains become graphite, so any other fragments can jam the face, and delay that by over 100 K.", "rev-vdW-DF2": 723.0, "r²SCAN+rVV10": 773.0, "optB88-vdW": 723.0}, {"member": "HI and then H2", "note": "None up to 923 K in RPBE. With shared crowding, 673 K. The cycles already deposit from 573 K in rev-vdW-DF2 (solid C) and 523 K in optB88-vdW (solid C), and only the favouring of that solid keeps this from counting. How much of it would form wasn't calculated. At 400 °C rev-vdW-DF2 favours solid C after Rh(acac)(cod), by 0.93 eV an atom; and C after HI, by 0.54 eV an atom. The model keeps such atoms on top, for another dose to remove, so a real film may be less pure, or that solid. The precursor's carbon has no sink in the model's main runs, so any that stays shuts the face, and limits the growth by assumption. A lack of deposition by the precursor alone, or a window's upper end, is therefore no sign that it's stable. In the other limit, if its carbon can also become graphite with no barrier, which may be too easy, the precursor alone first goes on depositing at 375 °C in rev-vdW-DF2. Only bare C atoms and chains become graphite, so any other fragments can jam the face, and delay that by over 100 K. At 225 to 250 °C in optB88-vdW the cycles don't settle, but swing, and their mean is given. Such swings need the model's uniform layer, and may not be real.", "rev-vdW-DF2": 648.0, "r²SCAN+rVV10": 573.0, "optB88-vdW": 673.0}, {"member": "N2H4", "note": "None up to 923 K in RPBE. With shared crowding, 773 K. The cycles already deposit from 623 K in optB88-vdW (solid C), and only the favouring of that solid keeps this from counting. How much of it would form wasn't calculated. At 375 °C rev-vdW-DF2 favours solid C after Rh(acac)(cod), by 0.76 eV an atom. The model keeps such atoms on top, for another dose to remove, so a real film may be less pure, or that solid. The precursor's carbon has no sink in the model's main runs, so any that stays shuts the face, and limits the growth by assumption. A lack of deposition by the precursor alone, or a window's upper end, is therefore no sign that it's stable. In the other limit, if its carbon can also become graphite with no barrier, which may be too easy, the precursor alone first goes on depositing at 375 °C in rev-vdW-DF2. Only bare C atoms and chains become graphite, so any other fragments can jam the face, and delay that by over 100 K. At 350 to 375 °C in optB88-vdW the cycles don't settle, but swing, and their mean is given. Such swings need the model's uniform layer, and may not be real.", "rev-vdW-DF2": 598.0, "r²SCAN+rVV10": 648.0, "optB88-vdW": 648.0}, {"member": "N2O", "note": "None up to 923 K in RPBE. With shared crowding, 723 K. The cycles already deposit from 498 K in rev-vdW-DF2 (solid C), 548 K in r²SCAN+rVV10 (solid C) and 448 K in optB88-vdW (solid C), and only the favouring of that solid keeps this from counting. How much of it would form wasn't calculated. At 350 °C rev-vdW-DF2 favours solid C after Rh(acac)(cod), by 0.74 eV an atom; and RhO2 after N2O, by 0.07 eV an atom. The model keeps such atoms on top, for another dose to remove, so a real film may be less pure, or that solid. The precursor's carbon has no sink in the model's main runs, so any that stays shuts the face, and limits the growth by assumption. A lack of deposition by the precursor alone, or a window's upper end, is therefore no sign that it's stable. In the other limit, if its carbon can also become graphite with no barrier, which may be too easy, the precursor alone first goes on depositing at 375 °C in rev-vdW-DF2. Only bare C atoms and chains become graphite, so any other fragments can jam the face, and delay that by over 100 K. At 175 °C in rev-vdW-DF2; 225 °C in r²SCAN+rVV10 the cycles don't settle, but swing, and their mean is given. Such swings need the model's uniform layer, and may not be real.", "rev-vdW-DF2": 548.0, "r²SCAN+rVV10": 598.0, "optB88-vdW": 523.0}, {"member": "NH3", "note": "None up to 923 K in RPBE. With shared crowding, none. The cycles already deposit from 623 K in rev-vdW-DF2 (solid C) and 673 K in optB88-vdW (solid C), and only the favouring of that solid keeps this from counting. How much of it would form wasn't calculated. At 400 °C rev-vdW-DF2 favours solid C after Rh(acac)(cod), by 0.77 eV an atom. The model keeps such atoms on top, for another dose to remove, so a real film may be less pure, or that solid. The precursor's carbon has no sink in the model's main runs, so any that stays shuts the face, and limits the growth by assumption. A lack of deposition by the precursor alone, or a window's upper end, is therefore no sign that it's stable. In the other limit, if its carbon can also become graphite with no barrier, which may be too easy, the precursor alone first goes on depositing at 375 °C in rev-vdW-DF2. Only bare C atoms and chains become graphite, so any other fragments can jam the face, and delay that by over 100 K. At 375 °C in r²SCAN+rVV10; 375 to 400 °C in optB88-vdW the cycles don't settle, but swing, and their mean is given. Such swings need the model's uniform layer, and may not be real.", "rev-vdW-DF2": 648.0, "r²SCAN+rVV10": 673.0, "optB88-vdW": 698.0}, {"member": "NH3 and then H2", "note": "None up to 923 K in RPBE. With shared crowding, 673 K. The cycles already deposit from 573 K in rev-vdW-DF2 (solid C) and 523 K in optB88-vdW (solid C), and only the favouring of that solid keeps this from counting. How much of it would form wasn't calculated. At 375 °C rev-vdW-DF2 favours solid C after Rh(acac)(cod), by 0.91 eV an atom. The model keeps such atoms on top, for another dose to remove, so a real film may be less pure, or that solid. The precursor's carbon has no sink in the model's main runs, so any that stays shuts the face, and limits the growth by assumption. A lack of deposition by the precursor alone, or a window's upper end, is therefore no sign that it's stable. In the other limit, if its carbon can also become graphite with no barrier, which may be too easy, the precursor alone first goes on depositing at 375 °C in rev-vdW-DF2. Only bare C atoms and chains become graphite, so any other fragments can jam the face, and delay that by over 100 K. At 225 to 250 °C in optB88-vdW the cycles don't settle, but swing, and their mean is given. Such swings need the model's uniform layer, and may not be real.", "rev-vdW-DF2": 623.0, "r²SCAN+rVV10": 573.0, "optB88-vdW": 673.0}, {"member": "O2", "note": "None up to 923 K in RPBE. With shared crowding, 723 K. The cycles already deposit from 473 K in r²SCAN+rVV10 (solid C), and only the favouring of that solid keeps this from counting. How much of it would form wasn't calculated. At 300 °C rev-vdW-DF2 favours solid C after Rh(acac)(cod), by 0.84 eV an atom; and RhO2 after O2, by 0.40 eV an atom. The model keeps such atoms on top, for another dose to remove, so a real film may be less pure, or that solid. The precursor's carbon has no sink in the model's main runs, so any that stays shuts the face, and limits the growth by assumption. A lack of deposition by the precursor alone, or a window's upper end, is therefore no sign that it's stable. In the other limit, if its carbon can also become graphite with no barrier, which may be too easy, the precursor alone first goes on depositing at 375 °C in rev-vdW-DF2. Only bare C atoms and chains become graphite, so any other fragments can jam the face, and delay that by over 100 K. RhO2 leaves as fast as its vapour pressure in the model allows at 350 to 400 °C in RPBE. That rate is an upper bound, and the pressure can be several powers of ten off, so any etching, onset or end of growth there is unsure. Up to 400 °C the film is etched as RhO2 in only some functionals (375 to 400 °C in RPBE), so that may be their error. At 375 °C that gas's vapour pressure is about 1e-17 Pa in rev-vdW-DF2, 1e-23 Pa in r²SCAN+rVV10, 1e-18 Pa in optB88-vdW and 1e-5 Pa in RPBE.", "rev-vdW-DF2": 448.0, "r²SCAN+rVV10": 498.0, "optB88-vdW": 473.0}, {"member": "O2 and then CH3OH", "note": "None up to 923 K in RPBE. With shared crowding, 698 K. The cycles already deposit from 423 K in rev-vdW-DF2 (solid C), 448 K in r²SCAN+rVV10 (solid C) and 423 K in optB88-vdW (solid C), and only the favouring of that solid keeps this from counting. How much of it would form wasn't calculated. At 300 °C rev-vdW-DF2 favours solid C after Rh(acac)(cod), by 0.82 eV an atom; and RhO2 after O2, by 0.40 eV an atom; and C after CH3OH, by 0.21 eV an atom. The model keeps such atoms on top, for another dose to remove, so a real film may be less pure, or that solid. The precursor's carbon has no sink in the model's main runs, so any that stays shuts the face, and limits the growth by assumption. A lack of deposition by the precursor alone, or a window's upper end, is therefore no sign that it's stable. In the other limit, if its carbon can also become graphite with no barrier, which may be too easy, the precursor alone first goes on depositing at 375 °C in rev-vdW-DF2. Only bare C atoms and chains become graphite, so any other fragments can jam the face, and delay that by over 100 K. RhO2 leaves as fast as its vapour pressure in the model allows at 350 to 400 °C in RPBE. That rate is an upper bound, and the pressure can be several powers of ten off, so any etching, onset or end of growth there is unsure. Up to 400 °C the film is etched as RhO2 in only some functionals (375 to 400 °C in RPBE), so that may be their error. At 375 °C that gas's vapour pressure is about 1e-17 Pa in rev-vdW-DF2, 1e-23 Pa in r²SCAN+rVV10, 1e-18 Pa in optB88-vdW and 1e-5 Pa in RPBE.", "rev-vdW-DF2": 448.0, "r²SCAN+rVV10": 498.0, "optB88-vdW": 448.0}, {"member": "O2 and then H2", "note": "None up to 923 K in RPBE. With shared crowding, 648 K. At 275 °C rev-vdW-DF2 favours solid C after Rh(acac)(cod), by 0.79 eV an atom; and RhO2 after O2, by 0.39 eV an atom. The model keeps such atoms on top, for another dose to remove, so a real film may be less pure, or that solid. The precursor's carbon has no sink in the model's main runs, so any that stays shuts the face, and limits the growth by assumption. A lack of deposition by the precursor alone, or a window's upper end, is therefore no sign that it's stable. In the other limit, if its carbon can also become graphite with no barrier, which may be too easy, the precursor alone first goes on depositing at 375 °C in rev-vdW-DF2. Only bare C atoms and chains become graphite, so any other fragments can jam the face, and delay that by over 100 K. RhO2 leaves as fast as its vapour pressure in the model allows at 350 to 400 °C in RPBE. That rate is an upper bound, and the pressure can be several powers of ten off, so any etching, onset or end of growth there is unsure. Up to 400 °C the film is etched as RhO2 in only some functionals (375 to 400 °C in RPBE), so that may be their error. At 375 °C that gas's vapour pressure is about 1e-17 Pa in rev-vdW-DF2, 1e-23 Pa in r²SCAN+rVV10, 1e-18 Pa in optB88-vdW and 1e-5 Pa in RPBE.", "rev-vdW-DF2": 423.0, "r²SCAN+rVV10": 423.0, "optB88-vdW": 423.0}, {"member": "O2 and then NH3", "note": "None up to 923 K in RPBE. With shared crowding, 623 K. The cycles already deposit from 448 K in r²SCAN+rVV10 (solid C), and only the favouring of that solid keeps this from counting. How much of it would form wasn't calculated. At 300 °C rev-vdW-DF2 favours solid C after Rh(acac)(cod), by 0.84 eV an atom; and RhO2 after O2, by 0.40 eV an atom; and RhO2 after NH3, by 0.39 eV an atom. The model keeps such atoms on top, for another dose to remove, so a real film may be less pure, or that solid. The precursor's carbon has no sink in the model's main runs, so any that stays shuts the face, and limits the growth by assumption. A lack of deposition by the precursor alone, or a window's upper end, is therefore no sign that it's stable. In the other limit, if its carbon can also become graphite with no barrier, which may be too easy, the precursor alone first goes on depositing at 375 °C in rev-vdW-DF2. Only bare C atoms and chains become graphite, so any other fragments can jam the face, and delay that by over 100 K. RhO2 leaves as fast as its vapour pressure in the model allows at 350 to 400 °C in RPBE. That rate is an upper bound, and the pressure can be several powers of ten off, so any etching, onset or end of growth there is unsure. Up to 400 °C the film is etched as RhO2 in only some functionals (375 to 400 °C in RPBE), so that may be their error. At 375 °C that gas's vapour pressure is about 1e-17 Pa in rev-vdW-DF2, 1e-23 Pa in r²SCAN+rVV10, 1e-18 Pa in optB88-vdW and 1e-5 Pa in RPBE.", "rev-vdW-DF2": 448.0, "r²SCAN+rVV10": 498.0, "optB88-vdW": 473.0}, {"member": "O3", "note": "None up to 923 K in RPBE. With shared crowding, 898 K. At 300 °C rev-vdW-DF2 favours solid C after Rh(acac)(cod), by 0.84 eV an atom; and RhO2 after O3, by 1.18 eV an atom. The model keeps such atoms on top, for another dose to remove, so a real film may be less pure, or that solid. Its outcome depends on steps whose tops weren't found. The precursor's carbon has no sink in the model's main runs, so any that stays shuts the face, and limits the growth by assumption. A lack of deposition by the precursor alone, or a window's upper end, is therefore no sign that it's stable. In the other limit, if its carbon can also become graphite with no barrier, which may be too easy, the precursor alone first goes on depositing at 375 °C in rev-vdW-DF2. Only bare C atoms and chains become graphite, so any other fragments can jam the face, and delay that by over 100 K. RhO2 leaves as fast as its vapour pressure in the model allows at 350 °C in RPBE. That rate is an upper bound, and the pressure can be several powers of ten off, so any etching, onset or end of growth there is unsure.", "rev-vdW-DF2": 448.0, "r²SCAN+rVV10": 473.0, "optB88-vdW": 498.0}, {"member": "O3 and then H2", "note": "None up to 923 K in RPBE. With shared crowding, 573 K. At 275 °C rev-vdW-DF2 favours solid C after Rh(acac)(cod), by 0.79 eV an atom; and RhO2 after O3, by 1.21 eV an atom. The model keeps such atoms on top, for another dose to remove, so a real film may be less pure, or that solid. The precursor's carbon has no sink in the model's main runs, so any that stays shuts the face, and limits the growth by assumption. A lack of deposition by the precursor alone, or a window's upper end, is therefore no sign that it's stable. In the other limit, if its carbon can also become graphite with no barrier, which may be too easy, the precursor alone first goes on depositing at 375 °C in rev-vdW-DF2. Only bare C atoms and chains become graphite, so any other fragments can jam the face, and delay that by over 100 K. At 125 °C in r²SCAN+rVV10; 125 °C in optB88-vdW the cycles don't settle, but swing, and their mean is given. Such swings need the model's uniform layer, and may not be real.", "rev-vdW-DF2": 423.0, "r²SCAN+rVV10": 398.0, "optB88-vdW": 398.0}, {"member": "Si2H6", "note": "None up to 923 K in rev-vdW-DF2, r²SCAN+rVV10, optB88-vdW and RPBE. The precursor's carbon has no sink in the model's main runs, so any that stays shuts the face, and limits the growth by assumption. A lack of deposition by the precursor alone, or a window's upper end, is therefore no sign that it's stable. In the other limit, if its carbon can also become graphite with no barrier, which may be too easy, the precursor alone first goes on depositing at 375 °C in rev-vdW-DF2. Only bare C atoms and chains become graphite, so any other fragments can jam the face, and delay that by over 100 K."}, {"member": "SiH4", "note": "None up to 923 K in rev-vdW-DF2, r²SCAN+rVV10, optB88-vdW and RPBE. The precursor's carbon has no sink in the model's main runs, so any that stays shuts the face, and limits the growth by assumption. A lack of deposition by the precursor alone, or a window's upper end, is therefore no sign that it's stable. In the other limit, if its carbon can also become graphite with no barrier, which may be too easy, the precursor alone first goes on depositing at 375 °C in rev-vdW-DF2. Only bare C atoms and chains become graphite, so any other fragments can jam the face, and delay that by over 100 K."}, {"member": "Zn(C2H5)2", "note": "None up to 923 K in rev-vdW-DF2, r²SCAN+rVV10, optB88-vdW and RPBE. The precursor's carbon has no sink in the model's main runs, so any that stays shuts the face, and limits the growth by assumption. A lack of deposition by the precursor alone, or a window's upper end, is therefore no sign that it's stable. In the other limit, if its carbon can also become graphite with no barrier, which may be too easy, the precursor alone first goes on depositing at 375 °C in rev-vdW-DF2. Only bare C atoms and chains become graphite, so any other fragments can jam the face, and delay that by over 100 K. Zn leaves as fast as its vapour pressure in the model allows at 200 to 325 °C in r²SCAN+rVV10. That rate is an upper bound, and the pressure can be several powers of ten off, so any etching, onset or end of growth there is unsure."}, {"member": "chd", "note": "None up to 923 K in rev-vdW-DF2, r²SCAN+rVV10, optB88-vdW and RPBE. The precursor's carbon has no sink in the model's main runs, so any that stays shuts the face, and limits the growth by assumption. A lack of deposition by the precursor alone, or a window's upper end, is therefore no sign that it's stable. In the other limit, if its carbon can also become graphite with no barrier, which may be too easy, the precursor alone first goes on depositing at 375 °C in rev-vdW-DF2. Only bare C atoms and chains become graphite, so any other fragments can jam the face, and delay that by over 100 K."}], "agreement": {"margin": 25.0, "all methods": {"on_each_member's_sign": {"agree": 16, "disagree": 0}, "on_each_pair's_order": {"agree": 70, "disagree": 3, "too_close_to_tell": 47}}, "r²SCAN+rVV10 against rev-vdW-DF2": {"on_each_member's_sign": {"agree": 16, "disagree": 0}, "on_each_pair's_order": {"agree": 76, "disagree": 3, "too_close_to_tell": 41}, "mean_difference": 7.81, "mean_absolute_difference_as_percent_of_the_mean_size": 8.2, "mean_absolute_difference_in_changes_between_members_as_percent_of_their_mean_size": 46.9}, "optB88-vdW against rev-vdW-DF2": {"on_each_member's_sign": {"agree": 16, "disagree": 0}, "on_each_pair's_order": {"agree": 79, "disagree": 0, "too_close_to_tell": 41}, "mean_difference": 18.8, "mean_absolute_difference_as_percent_of_the_mean_size": 5.1, "mean_absolute_difference_in_changes_between_members_as_percent_of_their_mean_size": 27.3}}}, {"quantity": "the width of the film's window of self-limited growth up to 400 °C, in K (25 for each temperature in it)", "methods_and_checks": ["Our own mean-field simulations of thermal ALD on one face of the film, every 25 °C from 50 to 650 °C, with rate constants from plane-wave DFT: rev-vdW-DF2's structures and vibrations, and each functional's single points. Doses are 10 Pa of the precursor for 2 s and 100 Pa of each co-reactant for 10 s. optB88-vdW is close kin to rev-vdW-DF2, and RPBE has no dispersion, which can give a molecule a false barrier to landing. The model has only the film's own surface and buries free carbon only where a quantity says so, so it can miss the decomposition that ends a real window. It assumes that by-products never return, so that an uphill cycle can run, that a dose of Si or B limits itself, and that just one layer of a compound film can react in a cycle, and mixes freely. It also assumes that H and a co-reactant's own species don't crowd the precursor's, though in DFT's layers they do. Many windows rest on that, so a note gives rev-vdW-DF2's value with shared crowding where it differs. Each cycle has its own list of steps, whose choice can change a carbon-bearing precursor's growth hundreds of times, and decide whether there is any. A full layer can jam, since a step's products need their whole size in it, which can give a false lack of growth. Growth can be very sensitive to those sizes: making one residue 7% smaller cut one cycle's a hundredfold, and giving fragments that differ only in H their own sizes, in place of one, moved some onsets by over 200 K, in several functionals alike. Growth counts as the film's where it's near its composition, the precursor doesn't go on depositing with its residues, and no one foreign solid stays favoured, with over one atom a nm² of its foreign elements on the face, through all the doses (in unlimited growth, the precursor's) of the last cycle, or of most of the last ones where they swing. One usually is after some dose, so a real film may be impure. Growth doesn't count as self-limited where a longer dose of the precursor, or of a co-reactant with Al or Zn, was found to raise the deposit steeply, to several layers. All four functionals put every checked deposition from a halide, a carbonyl or RuO4 too far uphill, by about half of its enthalpy's mean size, so a lack of growth, or etching, may be false even where they agree. This model missed our pass mark against published processes (70% of each outcome right, and temperatures within 50 K, better than guessing their median and 75% in order). So did an earlier version, whose cases guided its changes. It ran at its own doses, on flat faces, and is fitted to no case, but wasn't built blind to any. Growth counted, self-limited or not, at any temperature that the paper tried, unless one foreign solid stayed favoured. The figures are rev-vdW-DF2's. Its new cases are too few for a pass. Of 6 processes that grew the metal, it grew it in 3, but all of those are just old cases with one more dose. In 6 that grew an oxide or a nitride, it grew no metal, but nothing else either. For 7 precursors, its temperatures of decomposition were a mean 219 K from the published ones (42% of the absolute temperature; +162 K with its sign), or 120 K (23%; +40 K) if their carbon can become graphite, against 85 K for guessing their median. Many of the published ones are only upper bounds, and one is disputed. On the old cases, which are no test of the changes, it grew the metal in 19 of the 24 that did (RPBE in 4, and rev-vdW-DF2 in 2 if every adsorbate crowds every other), and wrongly in 3 of the 11 that didn't. It was off by 78 K (16%; +58 K) in 18 lowest reported temperatures of growth, against 47 K for guessing, and by 267 K (50%; +255 K) in 8 of decomposition, or 126 K (24%; +37 K) with graphite, against 86 K. Temperatures outside 50 to 650 °C count as those ends, and without graphite 9 of the 15 precursors didn't decompose below 650 °C. Most of the processes that grew the metal burn the ligands of Ru, Rh or Ir, and none confirms the model's growth from a chloride, or of a silicide or an aluminide. The model also missed our pass mark on published processes for Co, Cu, Ni, Pt, W and four nitrides, with no silicide or aluminide among them. They were listed beforehand, but the model was then changed after runs on closely related cycles, and a few weren't calculated. In rev-vdW-DF2 it grew the metal in 13 of 15 that did (7 if every adsorbate crowds every other, and 4 in RPBE), though two of those were only a Cu precursor's own decomposition. The count stayed at 13 until more of nitrogen's steps were added, which made it 14, but that came after these results had been seen, so the gain is no test. It grew the metal in just 2 of 12 more that had been set aside as poorer tests. It grew a conducting nitride in 2 of 10 that did, and only from 450 °C. Of 28 that gave an oxide, another nitride or nothing, it wrongly grew the conductor in 11 (4 with that crowding), and nothing in 14. With O₂ or O₃ as the only co-reactant, all 12 processes of Co, Cu, Ni and W really gave oxides, but it gave the metal in 7. It was off by a mean 122 K (23% of the absolute temperature; +89 K with its sign) in 11 lowest reported temperatures of growth, most of all on the nitrides, against 79 K for guessing their median. In 11 temperatures of decomposition, many only bounds and none on Cu or Ni, it was off by 264 K (51%; +264 K), or 135 K (26%; +84 K) with graphite, against 66 K. Those figures count as 650 °C the 2 that didn't grow below that, and the 7 that didn't decompose (1 with graphite)."], "members": [{"member": "(CH3)2NNH2", "note": "The precursor's carbon has no sink in the model's main runs, so any that stays shuts the face, and limits the growth by assumption. A lack of deposition by the precursor alone, or a window's upper end, is therefore no sign that it's stable. In the other limit, if its carbon can also become graphite with no barrier, which may be too easy, the precursor alone first goes on depositing at 375 °C in rev-vdW-DF2. Only bare C atoms and chains become graphite, so any other fragments can jam the face, and delay that by over 100 K.", "rev-vdW-DF2": 0.0, "r²SCAN+rVV10": 0.0, "optB88-vdW": 0.0, "RPBE": 0.0}, {"member": "(CH3)3CNH2", "note": "The precursor's carbon has no sink in the model's main runs, so any that stays shuts the face, and limits the growth by assumption. A lack of deposition by the precursor alone, or a window's upper end, is therefore no sign that it's stable. In the other limit, if its carbon can also become graphite with no barrier, which may be too easy, the precursor alone first goes on depositing at 375 °C in rev-vdW-DF2. Only bare C atoms and chains become graphite, so any other fragments can jam the face, and delay that by over 100 K.", "rev-vdW-DF2": 0.0, "r²SCAN+rVV10": 0.0, "optB88-vdW": 0.0, "RPBE": 0.0}, {"member": "Al(CH3)3", "note": "The precursor's carbon has no sink in the model's main runs, so any that stays shuts the face, and limits the growth by assumption. A lack of deposition by the precursor alone, or a window's upper end, is therefore no sign that it's stable. In the other limit, if its carbon can also become graphite with no barrier, which may be too easy, the precursor alone first goes on depositing at 375 °C in rev-vdW-DF2. Only bare C atoms and chains become graphite, so any other fragments can jam the face, and delay that by over 100 K.", "rev-vdW-DF2": 0.0, "r²SCAN+rVV10": 0.0, "optB88-vdW": 0.0, "RPBE": 0.0}, {"member": "AlH3(N(CH3)3)", "note": "The precursor's carbon has no sink in the model's main runs, so any that stays shuts the face, and limits the growth by assumption. A lack of deposition by the precursor alone, or a window's upper end, is therefore no sign that it's stable. In the other limit, if its carbon can also become graphite with no barrier, which may be too easy, the precursor alone first goes on depositing at 375 °C in rev-vdW-DF2. Only bare C atoms and chains become graphite, so any other fragments can jam the face, and delay that by over 100 K.", "rev-vdW-DF2": 0.0, "r²SCAN+rVV10": 0.0, "optB88-vdW": 0.0, "RPBE": 0.0}, {"member": "B2H6", "note": "The precursor's carbon has no sink in the model's main runs, so any that stays shuts the face, and limits the growth by assumption. A lack of deposition by the precursor alone, or a window's upper end, is therefore no sign that it's stable. In the other limit, if its carbon can also become graphite with no barrier, which may be too easy, the precursor alone first goes on depositing at 375 °C in rev-vdW-DF2. Only bare C atoms and chains become graphite, so any other fragments can jam the face, and delay that by over 100 K. Near or below the simulated amounts of B*, DFT's layers rebuild the face or react, so their saturation is unsure, and a real face may go on reacting.", "rev-vdW-DF2": 0.0, "r²SCAN+rVV10": 0.0, "optB88-vdW": 0.0, "RPBE": 0.0}, {"member": "CH3CH(CH3)OH", "note": "The precursor's carbon has no sink in the model's main runs, so any that stays shuts the face, and limits the growth by assumption. A lack of deposition by the precursor alone, or a window's upper end, is therefore no sign that it's stable. In the other limit, if its carbon can also become graphite with no barrier, which may be too easy, the precursor alone first goes on depositing at 375 °C in rev-vdW-DF2. Only bare C atoms and chains become graphite, so any other fragments can jam the face, and delay that by over 100 K.", "rev-vdW-DF2": 0.0, "r²SCAN+rVV10": 0.0, "optB88-vdW": 0.0, "RPBE": 0.0}, {"member": "CH3CH2I and then H2", "note": "With shared crowding, 25 K. The precursor's own deposition leaves 0 K of rev-vdW-DF2's window if its carbon can also become graphite with no barrier. At 400 °C rev-vdW-DF2 favours solid C after Rh(acac)(cod), by 0.93 eV an atom; and C after CH3CH2I, by 0.95 eV an atom. The model keeps such atoms on top, for another dose to remove, so a real film may be less pure, or that solid. The precursor's carbon has no sink in the model's main runs, so any that stays shuts the face, and limits the growth by assumption. A lack of deposition by the precursor alone, or a window's upper end, is therefore no sign that it's stable. In the other limit, if its carbon can also become graphite with no barrier, which may be too easy, the precursor alone first goes on depositing at 375 °C in rev-vdW-DF2. Only bare C atoms and chains become graphite, so any other fragments can jam the face, and delay that by over 100 K. At 225 to 250 °C in optB88-vdW the cycles don't settle, but swing, and their mean is given. Such swings need the model's uniform layer, and may not be real.", "rev-vdW-DF2": 50.0, "r²SCAN+rVV10": 125.0, "optB88-vdW": 25.0, "RPBE": 0.0}, {"member": "CH3CH2OH", "note": "The precursor's carbon has no sink in the model's main runs, so any that stays shuts the face, and limits the growth by assumption. A lack of deposition by the precursor alone, or a window's upper end, is therefore no sign that it's stable. In the other limit, if its carbon can also become graphite with no barrier, which may be too easy, the precursor alone first goes on depositing at 375 °C in rev-vdW-DF2. Only bare C atoms and chains become graphite, so any other fragments can jam the face, and delay that by over 100 K.", "rev-vdW-DF2": 0.0, "r²SCAN+rVV10": 0.0, "optB88-vdW": 0.0, "RPBE": 0.0}, {"member": "CH3OH", "note": "The precursor's carbon has no sink in the model's main runs, so any that stays shuts the face, and limits the growth by assumption. A lack of deposition by the precursor alone, or a window's upper end, is therefore no sign that it's stable. In the other limit, if its carbon can also become graphite with no barrier, which may be too easy, the precursor alone first goes on depositing at 375 °C in rev-vdW-DF2. Only bare C atoms and chains become graphite, so any other fragments can jam the face, and delay that by over 100 K.", "rev-vdW-DF2": 0.0, "r²SCAN+rVV10": 0.0, "optB88-vdW": 0.0, "RPBE": 0.0}, {"member": "H2", "note": "With shared crowding, 25 K. The precursor's own deposition leaves 0 K of rev-vdW-DF2's window if its carbon can also become graphite with no barrier. At 400 °C rev-vdW-DF2 favours solid C after Rh(acac)(cod), by 0.93 eV an atom. The model keeps such atoms on top, for another dose to remove, so a real film may be less pure, or that solid. The precursor's carbon has no sink in the model's main runs, so any that stays shuts the face, and limits the growth by assumption. A lack of deposition by the precursor alone, or a window's upper end, is therefore no sign that it's stable. In the other limit, if its carbon can also become graphite with no barrier, which may be too easy, the precursor alone first goes on depositing at 375 °C in rev-vdW-DF2. Only bare C atoms and chains become graphite, so any other fragments can jam the face, and delay that by over 100 K. At 225 to 250 °C in optB88-vdW the cycles don't settle, but swing, and their mean is given. Such swings need the model's uniform layer, and may not be real.", "rev-vdW-DF2": 50.0, "r²SCAN+rVV10": 125.0, "optB88-vdW": 25.0, "RPBE": 0.0}, {"member": "H2O", "note": "With shared crowding, 0 K. The precursor's own deposition leaves 25 K of rev-vdW-DF2's window if its carbon can also become graphite with no barrier. At 375 °C rev-vdW-DF2 favours solid C after Rh(acac)(cod), by 0.82 eV an atom. The model keeps such atoms on top, for another dose to remove, so a real film may be less pure, or that solid. The precursor's carbon has no sink in the model's main runs, so any that stays shuts the face, and limits the growth by assumption. A lack of deposition by the precursor alone, or a window's upper end, is therefore no sign that it's stable. In the other limit, if its carbon can also become graphite with no barrier, which may be too easy, the precursor alone first goes on depositing at 375 °C in rev-vdW-DF2. Only bare C atoms and chains become graphite, so any other fragments can jam the face, and delay that by over 100 K. At 350 to 400 °C in optB88-vdW the cycles don't settle, but swing, and their mean is given. Such swings need the model's uniform layer, and may not be real.", "rev-vdW-DF2": 75.0, "r²SCAN+rVV10": 50.0, "optB88-vdW": 25.0, "RPBE": 0.0}, {"member": "H2O2", "note": "With shared crowding, 0 K. The precursor's own deposition leaves 150 K of rev-vdW-DF2's window if its carbon can also become graphite with no barrier. At 325 °C rev-vdW-DF2 favours solid C after Rh(acac)(cod), by 0.85 eV an atom; and RhO2 after H2O2, by 0.10 eV an atom. The model keeps such atoms on top, for another dose to remove, so a real film may be less pure, or that solid. The precursor's carbon has no sink in the model's main runs, so any that stays shuts the face, and limits the growth by assumption. A lack of deposition by the precursor alone, or a window's upper end, is therefore no sign that it's stable. In the other limit, if its carbon can also become graphite with no barrier, which may be too easy, the precursor alone first goes on depositing at 375 °C in rev-vdW-DF2. Only bare C atoms and chains become graphite, so any other fragments can jam the face, and delay that by over 100 K. At 200 °C in rev-vdW-DF2; 225 to 250 °C in r²SCAN+rVV10 the cycles don't settle, but swing, and their mean is given. Such swings need the model's uniform layer, and may not be real.", "rev-vdW-DF2": 200.0, "r²SCAN+rVV10": 150.0, "optB88-vdW": 225.0, "RPBE": 0.0}, {"member": "HCHO", "note": "The precursor's carbon has no sink in the model's main runs, so any that stays shuts the face, and limits the growth by assumption. A lack of deposition by the precursor alone, or a window's upper end, is therefore no sign that it's stable. In the other limit, if its carbon can also become graphite with no barrier, which may be too easy, the precursor alone first goes on depositing at 375 °C in rev-vdW-DF2. Only bare C atoms and chains become graphite, so any other fragments can jam the face, and delay that by over 100 K.", "rev-vdW-DF2": 0.0, "r²SCAN+rVV10": 0.0, "optB88-vdW": 0.0, "RPBE": 0.0}, {"member": "HCOOH", "note": "The precursor's carbon has no sink in the model's main runs, so any that stays shuts the face, and limits the growth by assumption. A lack of deposition by the precursor alone, or a window's upper end, is therefore no sign that it's stable. In the other limit, if its carbon can also become graphite with no barrier, which may be too easy, the precursor alone first goes on depositing at 375 °C in rev-vdW-DF2. Only bare C atoms and chains become graphite, so any other fragments can jam the face, and delay that by over 100 K.", "rev-vdW-DF2": 0.0, "r²SCAN+rVV10": 0.0, "optB88-vdW": 0.0, "RPBE": 0.0}, {"member": "HI and then H2", "note": "With shared crowding, 25 K. The precursor's own deposition leaves 0 K of rev-vdW-DF2's window if its carbon can also become graphite with no barrier. At 400 °C rev-vdW-DF2 favours solid C after Rh(acac)(cod), by 0.93 eV an atom; and C after HI, by 0.54 eV an atom. The model keeps such atoms on top, for another dose to remove, so a real film may be less pure, or that solid. The precursor's carbon has no sink in the model's main runs, so any that stays shuts the face, and limits the growth by assumption. A lack of deposition by the precursor alone, or a window's upper end, is therefore no sign that it's stable. In the other limit, if its carbon can also become graphite with no barrier, which may be too easy, the precursor alone first goes on depositing at 375 °C in rev-vdW-DF2. Only bare C atoms and chains become graphite, so any other fragments can jam the face, and delay that by over 100 K. At 225 to 250 °C in optB88-vdW the cycles don't settle, but swing, and their mean is given. Such swings need the model's uniform layer, and may not be real.", "rev-vdW-DF2": 50.0, "r²SCAN+rVV10": 125.0, "optB88-vdW": 25.0, "RPBE": 0.0}, {"member": "N2H4", "note": "With shared crowding, 0 K. The precursor's own deposition leaves 50 K of rev-vdW-DF2's window if its carbon can also become graphite with no barrier. At 375 °C rev-vdW-DF2 favours solid C after Rh(acac)(cod), by 0.76 eV an atom. The model keeps such atoms on top, for another dose to remove, so a real film may be less pure, or that solid. The precursor's carbon has no sink in the model's main runs, so any that stays shuts the face, and limits the growth by assumption. A lack of deposition by the precursor alone, or a window's upper end, is therefore no sign that it's stable. In the other limit, if its carbon can also become graphite with no barrier, which may be too easy, the precursor alone first goes on depositing at 375 °C in rev-vdW-DF2. Only bare C atoms and chains become graphite, so any other fragments can jam the face, and delay that by over 100 K. At 350 to 375 °C in optB88-vdW the cycles don't settle, but swing, and their mean is given. Such swings need the model's uniform layer, and may not be real.", "rev-vdW-DF2": 100.0, "r²SCAN+rVV10": 50.0, "optB88-vdW": 50.0, "RPBE": 0.0}, {"member": "N2O", "note": "With shared crowding, 0 K. The precursor's own deposition leaves 100 K of rev-vdW-DF2's window if its carbon can also become graphite with no barrier. At 350 °C rev-vdW-DF2 favours solid C after Rh(acac)(cod), by 0.74 eV an atom; and RhO2 after N2O, by 0.07 eV an atom. The model keeps such atoms on top, for another dose to remove, so a real film may be less pure, or that solid. The precursor's carbon has no sink in the model's main runs, so any that stays shuts the face, and limits the growth by assumption. A lack of deposition by the precursor alone, or a window's upper end, is therefore no sign that it's stable. In the other limit, if its carbon can also become graphite with no barrier, which may be too easy, the precursor alone first goes on depositing at 375 °C in rev-vdW-DF2. Only bare C atoms and chains become graphite, so any other fragments can jam the face, and delay that by over 100 K. At 175 °C in rev-vdW-DF2; 225 °C in r²SCAN+rVV10 the cycles don't settle, but swing, and their mean is given. Such swings need the model's uniform layer, and may not be real.", "rev-vdW-DF2": 150.0, "r²SCAN+rVV10": 100.0, "optB88-vdW": 175.0, "RPBE": 0.0}, {"member": "NH3", "note": "With shared crowding, 0 K. The precursor's own deposition leaves 0 K of rev-vdW-DF2's window if its carbon can also become graphite with no barrier. At 400 °C rev-vdW-DF2 favours solid C after Rh(acac)(cod), by 0.77 eV an atom. The model keeps such atoms on top, for another dose to remove, so a real film may be less pure, or that solid. The precursor's carbon has no sink in the model's main runs, so any that stays shuts the face, and limits the growth by assumption. A lack of deposition by the precursor alone, or a window's upper end, is therefore no sign that it's stable. In the other limit, if its carbon can also become graphite with no barrier, which may be too easy, the precursor alone first goes on depositing at 375 °C in rev-vdW-DF2. Only bare C atoms and chains become graphite, so any other fragments can jam the face, and delay that by over 100 K. At 375 °C in r²SCAN+rVV10; 375 to 400 °C in optB88-vdW the cycles don't settle, but swing, and their mean is given. Such swings need the model's uniform layer, and may not be real.", "rev-vdW-DF2": 50.0, "r²SCAN+rVV10": 25.0, "optB88-vdW": 0.0, "RPBE": 0.0}, {"member": "NH3 and then H2", "note": "With shared crowding, 25 K. The precursor's own deposition leaves 25 K of rev-vdW-DF2's window if its carbon can also become graphite with no barrier. At 375 °C rev-vdW-DF2 favours solid C after Rh(acac)(cod), by 0.91 eV an atom. The model keeps such atoms on top, for another dose to remove, so a real film may be less pure, or that solid. The precursor's carbon has no sink in the model's main runs, so any that stays shuts the face, and limits the growth by assumption. A lack of deposition by the precursor alone, or a window's upper end, is therefore no sign that it's stable. In the other limit, if its carbon can also become graphite with no barrier, which may be too easy, the precursor alone first goes on depositing at 375 °C in rev-vdW-DF2. Only bare C atoms and chains become graphite, so any other fragments can jam the face, and delay that by over 100 K. At 225 to 250 °C in optB88-vdW the cycles don't settle, but swing, and their mean is given. Such swings need the model's uniform layer, and may not be real.", "rev-vdW-DF2": 75.0, "r²SCAN+rVV10": 125.0, "optB88-vdW": 25.0, "RPBE": 0.0}, {"member": "O2", "note": "With shared crowding, 0 K. The precursor's own deposition leaves 200 K of rev-vdW-DF2's window if its carbon can also become graphite with no barrier. At 300 °C rev-vdW-DF2 favours solid C after Rh(acac)(cod), by 0.84 eV an atom; and RhO2 after O2, by 0.40 eV an atom. The model keeps such atoms on top, for another dose to remove, so a real film may be less pure, or that solid. The precursor's carbon has no sink in the model's main runs, so any that stays shuts the face, and limits the growth by assumption. A lack of deposition by the precursor alone, or a window's upper end, is therefore no sign that it's stable. In the other limit, if its carbon can also become graphite with no barrier, which may be too easy, the precursor alone first goes on depositing at 375 °C in rev-vdW-DF2. Only bare C atoms and chains become graphite, so any other fragments can jam the face, and delay that by over 100 K. RhO2 leaves as fast as its vapour pressure in the model allows at 350 to 400 °C in RPBE. That rate is an upper bound, and the pressure can be several powers of ten off, so any etching, onset or end of growth there is unsure. Up to 400 °C the film is etched as RhO2 in only some functionals (375 to 400 °C in RPBE), so that may be their error. At 375 °C that gas's vapour pressure is about 1e-17 Pa in rev-vdW-DF2, 1e-23 Pa in r²SCAN+rVV10, 1e-18 Pa in optB88-vdW and 1e-5 Pa in RPBE.", "rev-vdW-DF2": 250.0, "r²SCAN+rVV10": 200.0, "optB88-vdW": 225.0, "RPBE": 0.0}, {"member": "O2 and then CH3OH", "note": "With shared crowding, 0 K. The precursor's own deposition leaves 200 K of rev-vdW-DF2's window if its carbon can also become graphite with no barrier. At 300 °C rev-vdW-DF2 favours solid C after Rh(acac)(cod), by 0.82 eV an atom; and RhO2 after O2, by 0.40 eV an atom; and C after CH3OH, by 0.21 eV an atom. The model keeps such atoms on top, for another dose to remove, so a real film may be less pure, or that solid. The precursor's carbon has no sink in the model's main runs, so any that stays shuts the face, and limits the growth by assumption. A lack of deposition by the precursor alone, or a window's upper end, is therefore no sign that it's stable. In the other limit, if its carbon can also become graphite with no barrier, which may be too easy, the precursor alone first goes on depositing at 375 °C in rev-vdW-DF2. Only bare C atoms and chains become graphite, so any other fragments can jam the face, and delay that by over 100 K. RhO2 leaves as fast as its vapour pressure in the model allows at 350 to 400 °C in RPBE. That rate is an upper bound, and the pressure can be several powers of ten off, so any etching, onset or end of growth there is unsure. Up to 400 °C the film is etched as RhO2 in only some functionals (375 to 400 °C in RPBE), so that may be their error. At 375 °C that gas's vapour pressure is about 1e-17 Pa in rev-vdW-DF2, 1e-23 Pa in r²SCAN+rVV10, 1e-18 Pa in optB88-vdW and 1e-5 Pa in RPBE.", "rev-vdW-DF2": 250.0, "r²SCAN+rVV10": 200.0, "optB88-vdW": 250.0, "RPBE": 0.0}, {"member": "O2 and then H2", "note": "With shared crowding, 50 K. The precursor's own deposition leaves 225 K of rev-vdW-DF2's window if its carbon can also become graphite with no barrier. At 275 °C rev-vdW-DF2 favours solid C after Rh(acac)(cod), by 0.79 eV an atom; and RhO2 after O2, by 0.39 eV an atom. The model keeps such atoms on top, for another dose to remove, so a real film may be less pure, or that solid. The precursor's carbon has no sink in the model's main runs, so any that stays shuts the face, and limits the growth by assumption. A lack of deposition by the precursor alone, or a window's upper end, is therefore no sign that it's stable. In the other limit, if its carbon can also become graphite with no barrier, which may be too easy, the precursor alone first goes on depositing at 375 °C in rev-vdW-DF2. Only bare C atoms and chains become graphite, so any other fragments can jam the face, and delay that by over 100 K. RhO2 leaves as fast as its vapour pressure in the model allows at 350 to 400 °C in RPBE. That rate is an upper bound, and the pressure can be several powers of ten off, so any etching, onset or end of growth there is unsure. Up to 400 °C the film is etched as RhO2 in only some functionals (375 to 400 °C in RPBE), so that may be their error. At 375 °C that gas's vapour pressure is about 1e-17 Pa in rev-vdW-DF2, 1e-23 Pa in r²SCAN+rVV10, 1e-18 Pa in optB88-vdW and 1e-5 Pa in RPBE.", "rev-vdW-DF2": 275.0, "r²SCAN+rVV10": 275.0, "optB88-vdW": 275.0, "RPBE": 0.0}, {"member": "O2 and then NH3", "note": "With shared crowding, 75 K. The precursor's own deposition leaves 200 K of rev-vdW-DF2's window if its carbon can also become graphite with no barrier. At 300 °C rev-vdW-DF2 favours solid C after Rh(acac)(cod), by 0.84 eV an atom; and RhO2 after O2, by 0.40 eV an atom; and RhO2 after NH3, by 0.39 eV an atom. The model keeps such atoms on top, for another dose to remove, so a real film may be less pure, or that solid. The precursor's carbon has no sink in the model's main runs, so any that stays shuts the face, and limits the growth by assumption. A lack of deposition by the precursor alone, or a window's upper end, is therefore no sign that it's stable. In the other limit, if its carbon can also become graphite with no barrier, which may be too easy, the precursor alone first goes on depositing at 375 °C in rev-vdW-DF2. Only bare C atoms and chains become graphite, so any other fragments can jam the face, and delay that by over 100 K. RhO2 leaves as fast as its vapour pressure in the model allows at 350 to 400 °C in RPBE. That rate is an upper bound, and the pressure can be several powers of ten off, so any etching, onset or end of growth there is unsure. Up to 400 °C the film is etched as RhO2 in only some functionals (375 to 400 °C in RPBE), so that may be their error. At 375 °C that gas's vapour pressure is about 1e-17 Pa in rev-vdW-DF2, 1e-23 Pa in r²SCAN+rVV10, 1e-18 Pa in optB88-vdW and 1e-5 Pa in RPBE.", "rev-vdW-DF2": 250.0, "r²SCAN+rVV10": 200.0, "optB88-vdW": 225.0, "RPBE": 0.0}, {"member": "O3", "note": "With shared crowding, 0 K. The precursor's own deposition leaves 200 K of rev-vdW-DF2's window if its carbon can also become graphite with no barrier. At 300 °C rev-vdW-DF2 favours solid C after Rh(acac)(cod), by 0.84 eV an atom; and RhO2 after O3, by 1.18 eV an atom. The model keeps such atoms on top, for another dose to remove, so a real film may be less pure, or that solid. Its outcome depends on steps whose tops weren't found. The precursor's carbon has no sink in the model's main runs, so any that stays shuts the face, and limits the growth by assumption. A lack of deposition by the precursor alone, or a window's upper end, is therefore no sign that it's stable. In the other limit, if its carbon can also become graphite with no barrier, which may be too easy, the precursor alone first goes on depositing at 375 °C in rev-vdW-DF2. Only bare C atoms and chains become graphite, so any other fragments can jam the face, and delay that by over 100 K. RhO2 leaves as fast as its vapour pressure in the model allows at 350 °C in RPBE. That rate is an upper bound, and the pressure can be several powers of ten off, so any etching, onset or end of growth there is unsure.", "rev-vdW-DF2": 250.0, "r²SCAN+rVV10": 225.0, "optB88-vdW": 200.0, "RPBE": 0.0}, {"member": "O3 and then H2", "note": "With shared crowding, 100 K. The precursor's own deposition leaves 225 K of rev-vdW-DF2's window if its carbon can also become graphite with no barrier. At 275 °C rev-vdW-DF2 favours solid C after Rh(acac)(cod), by 0.79 eV an atom; and RhO2 after O3, by 1.21 eV an atom. The model keeps such atoms on top, for another dose to remove, so a real film may be less pure, or that solid. The precursor's carbon has no sink in the model's main runs, so any that stays shuts the face, and limits the growth by assumption. A lack of deposition by the precursor alone, or a window's upper end, is therefore no sign that it's stable. In the other limit, if its carbon can also become graphite with no barrier, which may be too easy, the precursor alone first goes on depositing at 375 °C in rev-vdW-DF2. Only bare C atoms and chains become graphite, so any other fragments can jam the face, and delay that by over 100 K. At 125 °C in r²SCAN+rVV10; 125 °C in optB88-vdW the cycles don't settle, but swing, and their mean is given. Such swings need the model's uniform layer, and may not be real.", "rev-vdW-DF2": 275.0, "r²SCAN+rVV10": 300.0, "optB88-vdW": 300.0, "RPBE": 0.0}, {"member": "Si2H6", "note": "The precursor's carbon has no sink in the model's main runs, so any that stays shuts the face, and limits the growth by assumption. A lack of deposition by the precursor alone, or a window's upper end, is therefore no sign that it's stable. In the other limit, if its carbon can also become graphite with no barrier, which may be too easy, the precursor alone first goes on depositing at 375 °C in rev-vdW-DF2. Only bare C atoms and chains become graphite, so any other fragments can jam the face, and delay that by over 100 K.", "rev-vdW-DF2": 0.0, "r²SCAN+rVV10": 0.0, "optB88-vdW": 0.0, "RPBE": 0.0}, {"member": "SiH4", "note": "The precursor's carbon has no sink in the model's main runs, so any that stays shuts the face, and limits the growth by assumption. A lack of deposition by the precursor alone, or a window's upper end, is therefore no sign that it's stable. In the other limit, if its carbon can also become graphite with no barrier, which may be too easy, the precursor alone first goes on depositing at 375 °C in rev-vdW-DF2. Only bare C atoms and chains become graphite, so any other fragments can jam the face, and delay that by over 100 K.", "rev-vdW-DF2": 0.0, "r²SCAN+rVV10": 0.0, "optB88-vdW": 0.0, "RPBE": 0.0}, {"member": "Zn(C2H5)2", "note": "The precursor's carbon has no sink in the model's main runs, so any that stays shuts the face, and limits the growth by assumption. A lack of deposition by the precursor alone, or a window's upper end, is therefore no sign that it's stable. In the other limit, if its carbon can also become graphite with no barrier, which may be too easy, the precursor alone first goes on depositing at 375 °C in rev-vdW-DF2. Only bare C atoms and chains become graphite, so any other fragments can jam the face, and delay that by over 100 K. Zn leaves as fast as its vapour pressure in the model allows at 200 to 325 °C in r²SCAN+rVV10. That rate is an upper bound, and the pressure can be several powers of ten off, so any etching, onset or end of growth there is unsure.", "rev-vdW-DF2": 0.0, "r²SCAN+rVV10": 0.0, "optB88-vdW": 0.0, "RPBE": 0.0}, {"member": "chd", "note": "The precursor's carbon has no sink in the model's main runs, so any that stays shuts the face, and limits the growth by assumption. A lack of deposition by the precursor alone, or a window's upper end, is therefore no sign that it's stable. In the other limit, if its carbon can also become graphite with no barrier, which may be too easy, the precursor alone first goes on depositing at 375 °C in rev-vdW-DF2. Only bare C atoms and chains become graphite, so any other fragments can jam the face, and delay that by over 100 K.", "rev-vdW-DF2": 0.0, "r²SCAN+rVV10": 0.0, "optB88-vdW": 0.0, "RPBE": 0.0}], "agreement": {"margin": 25.0, "all methods but RPBE": {"on_each_member's_sign": {"agree": 9, "disagree": 0, "too_close_to_tell": 20}, "on_each_pair's_order": {"agree": 182, "disagree": 3, "too_close_to_tell": 221}}, "all methods": {"on_each_member's_sign": {"agree": 0, "disagree": 0, "too_close_to_tell": 29}, "on_each_pair's_order": {"agree": 0, "disagree": 3, "too_close_to_tell": 403}}, "r²SCAN+rVV10 against rev-vdW-DF2": {"on_each_member's_sign": {"agree": 14, "disagree": 0, "too_close_to_tell": 15}, "on_each_pair's_order": {"agree": 257, "disagree": 3, "too_close_to_tell": 146}, "mean_difference": -2.59, "mean_absolute_difference_as_percent_of_the_mean_size": 28.7, "mean_absolute_difference_in_changes_between_members_as_percent_of_their_mean_size": 34.8}, "optB88-vdW against rev-vdW-DF2": {"on_each_member's_sign": {"agree": 9, "disagree": 0, "too_close_to_tell": 20}, "on_each_pair's_order": {"agree": 191, "disagree": 0, "too_close_to_tell": 215}, "mean_difference": -10.3, "mean_absolute_difference_as_percent_of_the_mean_size": 19.1, "mean_absolute_difference_in_changes_between_members_as_percent_of_their_mean_size": 21.9}, "RPBE against rev-vdW-DF2": {"on_each_member's_sign": {"agree": 0, "disagree": 0, "too_close_to_tell": 29}, "on_each_pair's_order": {"agree": 0, "disagree": 0, "too_close_to_tell": 406}, "mean_difference": -81.0, "mean_absolute_difference_as_percent_of_the_mean_size": 100.0, "mean_absolute_difference_in_changes_between_members_as_percent_of_their_mean_size": 100.0}}}]}